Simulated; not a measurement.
{"formula": "Cs3Cu2Cl7", "space_group": "Ccce", "property": "magnetic ground state among collinear orders", "method": {"name": "r²SCAN+rVV10", "program": "dft", "known_error": "On insulators without a U in our tests, it told rightly whether a magnet has a net moment or is an antiferromagnet in 124 of 135, missed measured ordered moments by 0.4 μB on average, and gave an order to 9 of 22 that really have none. Its competing phases and elements may have used any of our builds. Put on one zero, their energies agreed within 0.13 meV per atom in nine of ten, but about one magnetic run in fifty ended in another state."}, "notes": ["The moments are spins alone, and a site's is that within a sphere whose radius is about 0.4 of its atom's shortest bond.", "A label such as Cl2 counts that element's sites, in the structure's order.", "Without a U, the gap in r²SCAN+rVV10 of a compound with moments on an open d shell can be several times too narrow."], "caution": "Some of these results are doubtful; see the notes after them.", "values": {"magnetic_order": "antiferromagnetic", "kind_of_order_is_decided_in_this_method": true, "net_moment_μB_per_formula_unit": 0.0, "site_moments_μB": {"Cu": [0.5, -0.5], "Cl2": [0.08, -0.08], "Cl3": [0.06, -0.06]}, "list_of_orders": [{"order": "the ground state's order (spins opposed in all of the Cu–Cu pairs at 4.88 Å, none at 5.13 Å, none at 7.26 Å and all at 8.81 Å)", "energy_meV_per_magnetic_atom": -83}, {"order": "spins opposed in all of the Cu–Cu pairs at 4.88 Å, none at 5.13 Å, none at 7.26 Å and none at 8.81 Å", "energy_meV_per_magnetic_atom": -83}, {"order": "spins opposed in all of the Cu–Cu pairs at 4.88 Å, half at 5.13 Å, half at 7.26 Å and half at 8.81 Å", "energy_meV_per_magnetic_atom": -76}, {"order": "spins opposed in all of the Cu–Cu pairs at 4.88 Å, half at 5.13 Å, all at 7.26 Å and half at 8.81 Å", "energy_meV_per_magnetic_atom": -75}, {"order": "spins opposed in all of the Cu–Cu pairs at 4.88 Å, all at 5.13 Å, none at 7.26 Å and all at 8.81 Å", "energy_meV_per_magnetic_atom": -67}, {"order": "parallel spins", "energy_meV_per_magnetic_atom": 0}]}, "structure": {"origin_choice": 2, "cell": {"a": 7.273, "b": 25.672, "c": 7.273}, "sites": [["Cs", "4a", 0, 0.25, 0.25], ["Cs", "8f", 0, 0.0693, 0.25], ["Cu", "8f", 0, 0.6566, 0.25], ["Cl", "4b", 0, 0.25, 0.75], ["Cl", "8f", 0, 0.5654, 0.25], ["Cl", "16i", 0.2177, 0.1584, 0.5323]], "relaxed_in": "r²SCAN+rVV10", "starting_structure": "a guess, made by putting other elements into another crystal's structure, and relaxing or resizing it with learned potentials"}, "ground_state": {"method": "r²SCAN+rVV10", "program": "dft", "energy_above_hull_meV_per_atom": 0}, "notes_on_the_results": {"notes": ["By their coarse meshes of k-points, the list's energies can be several meV off.", "Spins are opposed in all of the Cu–Cu pairs at 4.79 Å and in none at 5.14 Å. The spins form alternating (010) layers, 4.8 to 8.0 Å apart. The pairs that Cl bridges at over 140° are Cu–Cl–Cu at 4.79 Å (180°), all opposed; and Cu–Cl–Cu at 5.14 Å (178°), all parallel.", "This is the lowest state found from 14 collinear starts. The list's distances and energies, per Cu, are from rougher runs with fewer k-points, on the structure relaxed from parallel spins. With the two compared states relaxed and with the full k-points, this state lies 89 meV per Cu below parallel spins. The list leaves out further states, from −67 up."]}}